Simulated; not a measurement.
{"subject": "Diffusion of Ge along the coincidence interface of Cu(111) with N-terminated WC-type TaN(0001)", "series": ["Solutes and the host's own atoms diffusing along the coincidence interface of Cu(111) with N-terminated WC-type TaN(0001), in which the moving element changes", "Diffusion of Ge along interfaces of Cu (fcc), in which the liner or cap changes"], "method": "Plane-wave PAW r²SCAN, at a cutoff of 510 eV, with no spin–orbit coupling, zero-point energy, tunnelling or entropy. The periodic cell has 147 sites and one defect, 8.8 Å from its images. Its size is fixed, as are the atoms at its second interface, 14.0 Å away through the Cu and 9.9 Å on the other side. The perfect crystal's cell has 108 sites, and meshes that are about as dense. A learned potential proposed the defect's forms and the hops between them, some of several atoms at once, from 4.5 Å into the Cu, where heights are negative, to 1.0 Å beyond the interface. The guest wasn't tried on the sites of the TaN or inside that, where it may lie lower. An optimiser of ours then relaxed on r²SCAN's forces the forms that might be lowest, and the forms and saddles of the lowest routes, aiming at 0.03 eV/Å, on 6 k-points and with a Gaussian smearing of 0.25 eV. Those runs had no spin. Hops in which atoms pass from site to site in a ring round the cell were left out. Each relaxed hop was traced from end to end, in steps that move no atom by more than about 1 Å, so a short one may have no points but its ends and its top. No frequencies were calculated. Each energy is a single point on 35 k-points, with a search for lower electronic states, extrapolated from a smearing of 0.15 eV. There the program solves a few k-points and interpolates to the rest, and the search's trials take a coarser mesh. The other methods are such single points on r²SCAN's deciding structures, on 35 k-points, scaled to their own volume of Cu: PBEsol (480 eV, lengths × 0.9964) and RPBE (480 eV, lengths × 1.0269). Lengths, charges and moments are r²SCAN's. A route is a chain of hops that carries Ge on without end, at least partly along the named direction, and its migration barrier is its highest point over that defect's lowest form. A guest and its vacancy or extra atom travel together, within about half the cell's width, so routes on which they part are left out. Each activation energy counts from the lowest state in its own cell, so where the interface binds the mover it can have a higher one than the crystal and still carry more. An activation energy adds the cost of forming that defect from the lowest state of Ge in the same cell, with the host's atoms taken from or given to the perfect crystal.", "known_errors": "In random cases without a gap, a second search, twice as hard and on another potential, changed the easiest direction's value by 0.03 eV on average (2% of the mean value), and by over 0.1 eV in 4 of 32, and the other direction's by 0.02 eV on average (1% of the mean value), and by over 0.1 eV in 3 of 32. In tests, mostly of metals' grain boundaries, a new search in a cell of about twice the area changed the easiest direction's value by 0.15 eV on average (8% of the mean value), and by over 0.1 eV in 7 of 12, and the other direction's by 0.13 eV on average (6% of the mean value), and by over 0.1 eV in 3 of 11. One ordered boundary or interface at 0 K isn't a real one, which is more disordered and has many routes.", "lab_check": "This sort missed its lab check, of activation energies along wires' interfaces. Differences between liners or caps were off by 0.39 eV, or 128% of their measured size. Real liners and caps are often amorphous, and ours are crystals.", "clean_interface": {"method": "r²SCAN", "surface_cells_of_wire_and_partner": [4, 3], "angle_between_their_shortest_lattice_vectors_deg": 30.0, "wire_strain_percent": 0, "partner_principal_strains_percent": [-0.6, -0.6], "wire_thickness_A": 14.0, "partner_thickness_A": 9.9, "wire_atoms_in_a_full_layer": 12, "wire_atoms_added_at_the_interface": 0, "wires_outer_layers": [{"atoms": 12, "spacing_from_the_partners_first_layer_A": 1.65}], "pairs_across_the_interface": {"Cu-N": {"shortest_A": 1.88, "within_2.44_A": {"pairs_per_nm2": 31.6, "mean_A": 2.1}}, "Cu-Ta": {"shortest_A": 2.92, "within_3.62_A": {"pairs_per_nm2": 40.6, "mean_A": 3.34}}}, "work_of_parting_one_layer_within_the_wire_J_m2": 3.32, "found_by": "learned potentials' searches over translations and the number of the wire's atoms, with the lowest forms relaxed in r²SCAN. The orientation and termination were chosen, and the interface was kept sharp."}, "in_the_perfect_crystal": [{"defect": "Ge on a site", "searched": {"PET-MAD": {"starts": 5, "forms": 1}, "r²SCAN": {"forms": 1}}, "forms": [{"form": "A", "Ge": {"neighbours_A": {"Cu": [2.55, 2.55, 2.55, 2.55, 2.55, 2.55, 2.55, 2.55, 2.55, 2.55, 2.55, 2.55]}, "next_atom_beyond_those_A": 3.59, "Voronoi_volume_A3": 11.8, "from_the_nearest_Cu_site_A": 0.0, "Bader_charge_e": -0.04}, "over_the_lowest_form_eV": {"r²SCAN": 0.0}}], "lowest_form_over_the_lowest_state_of_Ge_here_eV": {"r²SCAN": 0.0, "PBEsol": 0.0, "RPBE": 0.0}}, {"defect": "Ge in place of Cu, with one Cu vacancy", "searched": {"PET-MAD": {"starts": 20, "forms": 6, "paths": 10}, "r²SCAN": {"forms": 1, "paths": 2, "further_tops_looked_at": 2}}, "forms": [{"form": "A", "Ge": {"neighbours_A": {"Cu": [2.5, 2.5, 2.5, 2.5, 2.54, 2.54, 2.58, 2.58, 2.58, 2.58, 2.6]}, "next_atom_beyond_those_A": 3.53, "Voronoi_volume_A3": 12.6, "from_the_nearest_Cu_site_A": 0.07, "Bader_charge_e": -0.03}, "emptiest_Cu_site_before_it_was_emptied": {"neighbours_A": {"Cu": [2.53, 2.53, 2.53, 2.53, 2.53, 2.53, 2.53, 2.53, 2.53, 2.53, 2.53, 2.53]}, "next_atom_beyond_those_A": 3.58, "Voronoi_volume_A3": 11.4}, "nearest_atom_to_that_site_now_A": 2.45, "Ge_to_that_A": 2.45, "over_the_lowest_form_eV": {"r²SCAN": 0.0}}], "lowest_form_over_the_lowest_state_of_Ge_here_eV": {"r²SCAN": 0.95, "PBEsol": 1.05, "RPBE": 0.84}, "main_hops": [{"hop": 1, "between_forms": ["A", "A"], "atoms_that_move_A": [["Ge", 2.38]], "Ge_at_the_top": {"neighbours_A": {"Cu": [2.33, 2.33, 2.33, 2.33, 2.76, 2.76, 2.76, 2.76]}, "next_atom_beyond_those_A": 3.33, "Voronoi_volume_A3": 14.6, "Bader_charge_e": 0.11}, "top_over_its_two_ends_eV": {"r²SCAN": [0.59, 0.59]}, "top_over_the_lowest_form_eV": {"r²SCAN": 0.59}}, {"hop": 2, "between_forms": ["A", "A"], "atoms_that_move_A": [["Cu", 2.5]], "Cu_at_the_top": {"neighbours_A": {"Cu": [2.32, 2.34, 2.35, 2.71, 2.71, 2.76, 2.76], "Ge": [2.34]}, "next_atom_beyond_those_A": 3.29, "Voronoi_volume_A3": 14.5, "Bader_charge_e": 0.08}, "top_over_its_two_ends_eV": {"r²SCAN": [0.8, 0.8]}, "top_over_the_lowest_form_eV": {"r²SCAN": 0.8}}], "lowest_route_in_any_direction": {"hops_in_a_repeat": 4, "repeat_A": 2.53, "highest_hop": 2, "migration_barrier_eV": {"r²SCAN": 0.8, "PBEsol": 0.82, "RPBE": 0.68}}}, {"defect": "Ge as an interstitial, or on a site beside an interstitial Cu atom", "not_calculated": "The learned potential put this defect's forms, and any routes that it found, over 1 eV above another's."}], "at_the_interface": [{"defect": "Ge on a site", "searched": {"PET-MAD": {"starts": 20, "forms": 4}, "r²SCAN": {"forms": 3}}, "forms": [{"form": "A", "Ge": {"height_A": -0.99, "neighbours_A": {"N": [1.87], "Cu": [2.44, 2.44, 2.44, 2.5, 2.5, 2.5, 2.61, 2.61, 2.61]}, "next_atom_beyond_those_A": 3.41, "Voronoi_volume_A3": 10.7, "from_the_nearest_Cu_site_A": 0.01, "Bader_charge_e": 0.45}, "over_the_lowest_form_eV": {"r²SCAN": 0.0}}], "lowest_form_over_the_lowest_state_of_Ge_here_eV": {"r²SCAN": 0.0, "PBEsol": 0.0, "RPBE": 0.0}}, {"defect": "Ge in place of Cu, with one Cu vacancy", "searched": {"PET-MAD": {"starts": 96, "forms": 64, "paths": 85}, "r²SCAN": {"forms": 12, "paths": 10}}, "forms": [{"form": "A", "Ge": {"height_A": -0.99, "neighbours_A": {"N": [1.86]}, "next_atom_beyond_those_A": 2.39, "Voronoi_volume_A3": 11.6, "from_the_nearest_Cu_site_A": 0.1, "Bader_charge_e": 0.5}, "emptiest_Cu_site_before_it_was_emptied": {"height_A": -0.77, "neighbours_A": {"N": [2.13, 2.14]}, "next_atom_beyond_those_A": 2.48, "Voronoi_volume_A3": 10.9}, "nearest_atom_to_that_site_now_A": 2.16, "Ge_to_that_A": 2.38, "over_the_lowest_form_eV": {"r²SCAN": 0.0}}, {"form": "B", "Ge": {"height_A": -2.76, "neighbours_A": {"Cu": [2.49, 2.49, 2.49, 2.52, 2.52, 2.56, 2.56, 2.59, 2.63, 2.63, 2.64]}, "next_atom_beyond_those_A": 3.38, "Voronoi_volume_A3": 12.7, "from_the_nearest_Cu_site_A": 0.08, "Bader_charge_e": -0.01}, "emptiest_Cu_site_before_it_was_emptied": {"height_A": -0.77, "neighbours_A": {"N": [2.13, 2.14]}, "next_atom_beyond_those_A": 2.48, "Voronoi_volume_A3": 10.9}, "nearest_atom_to_that_site_now_A": 2.17, "Ge_to_that_A": 2.45, "over_the_lowest_form_eV": {"r²SCAN": 0.03}}, {"form": "C", "Ge": {"height_A": -0.87, "neighbours_A": {"N": [1.91]}, "next_atom_beyond_those_A": 2.41, "Voronoi_volume_A3": 12.1, "from_the_nearest_Cu_site_A": 0.45, "Bader_charge_e": 0.65}, "emptiest_Cu_site_before_it_was_emptied": {"height_A": -0.77, "neighbours_A": {"N": [2.13, 2.14]}, "next_atom_beyond_those_A": 2.48, "Voronoi_volume_A3": 10.9}, "nearest_atom_to_that_site_now_A": 2.15, "Ge_to_that_A": 2.15, "over_the_lowest_form_eV": {"r²SCAN": 0.4}}, {"form": "D", "Ge": {"height_A": -0.71, "neighbours_A": {"N": [2.0, 2.09]}, "next_atom_beyond_those_A": 2.4, "Voronoi_volume_A3": 11.7, "from_the_nearest_Cu_site_A": 0.15, "Bader_charge_e": 0.8}, "emptiest_Cu_site_before_it_was_emptied": {"height_A": -0.77, "neighbours_A": {"N": [2.13, 2.14]}, "next_atom_beyond_those_A": 2.48, "Voronoi_volume_A3": 10.9}, "nearest_atom_to_that_site_now_A": 2.15, "Ge_to_that_A": 2.4, "over_the_lowest_form_eV": {"r²SCAN": 0.45}}, {"form": "E", "Ge": {"height_A": -0.74, "neighbours_A": {"N": [2.04, 2.09]}, "next_atom_beyond_those_A": 2.46, "Voronoi_volume_A3": 11.0, "from_the_nearest_Cu_site_A": 0.06, "Bader_charge_e": 0.74}, "emptiest_Cu_site_before_it_was_emptied": {"height_A": -0.77, "neighbours_A": {"N": [2.13, 2.14]}, "next_atom_beyond_those_A": 2.48, "Voronoi_volume_A3": 10.9}, "nearest_atom_to_that_site_now_A": 2.16, "Ge_to_that_A": 4.24, "over_the_lowest_form_eV": {"r²SCAN": 0.74}}], "lowest_form_over_the_lowest_state_of_Ge_here_eV": {"r²SCAN": 0.25, "PBEsol": 0.34, "RPBE": 0.12}, "main_hops": [{"hop": 1, "between_forms": ["C", "D"], "atoms_that_move_A": [["Ge", 2.03]], "Ge_at_the_top": {"height_A": -0.94, "neighbours_A": {"N": [1.85]}, "next_atom_beyond_those_A": 2.29, "Voronoi_volume_A3": 13.6, "Bader_charge_e": 0.68}, "top_over_its_two_ends_eV": {"r²SCAN": [0.24, 0.18]}, "top_over_the_lowest_form_eV": {"r²SCAN": 0.63}}, {"hop": 2, "between_forms": ["one that isn't listed", "E"], "atoms_that_move_A": [["Cu", 2.29]], "Cu_at_the_top": {"height_A": -0.91, "neighbours_A": {"N": [1.89]}, "next_atom_beyond_those_A": 2.3, "Voronoi_volume_A3": 13.3, "Bader_charge_e": 0.32}, "top_over_the_lowest_form_eV": {"r²SCAN": 0.92}}, {"hop": 3, "between_forms": ["one that isn't listed", "one that isn't listed"], "atoms_that_move_A": [["Cu", 2.34]], "Cu_at_the_top": {"height_A": -0.95, "neighbours_A": {"N": [1.89]}, "next_atom_beyond_those_A": 2.31, "Voronoi_volume_A3": 13.0, "Bader_charge_e": 0.31}, "top_over_the_lowest_form_eV": {"r²SCAN": 0.93}}, {"hop": 4, "between_forms": ["C", "D"], "atoms_that_move_A": [["Cu", 2.74]], "Cu_at_the_top": {"height_A": -0.92, "neighbours_A": {"N": [1.87]}, "next_atom_beyond_those_A": 2.31, "Voronoi_volume_A3": 13.9, "Bader_charge_e": 0.33}, "top_over_its_two_ends_eV": {"r²SCAN": [0.58, 0.52]}, "top_over_the_lowest_form_eV": {"r²SCAN": 0.98}}, {"hop": 5, "between_forms": ["D", "E"], "atoms_that_move_A": [["Cu", 2.33]], "Cu_at_the_top": {"height_A": -0.96, "neighbours_A": {"N": [1.89]}, "next_atom_beyond_those_A": 2.27, "Voronoi_volume_A3": 13.4, "Bader_charge_e": 0.33}, "top_over_its_two_ends_eV": {"r²SCAN": [0.53, 0.25]}, "top_over_the_lowest_form_eV": {"r²SCAN": 0.98}}], "lowest_route_along_[-101]": {"hops_in_a_repeat": 16, "repeat_A": {"[-101]": 2.53, "[1-21]": 4.38}, "highest_hop": 5, "migration_barrier_eV": {"r²SCAN": 0.98, "PBEsol": 1.02, "RPBE": 0.71}}, "lowest_route_along_[1-21]": {"hops_in_a_repeat": 16, "repeat_A": {"[-101]": 2.53, "[1-21]": 4.38}, "highest_hop": 5, "migration_barrier_eV": {"r²SCAN": 0.98, "PBEsol": 1.02, "RPBE": 0.71}}}, {"defect": "Ge as an interstitial, or on a site beside an interstitial Cu atom", "not_calculated": "The learned potential put this defect's forms, and any routes that it found, over 1 eV above another's."}], "result": {"in the perfect crystal": {"carried_in_r²SCAN_by": "Ge in place of Cu, with one Cu vacancy", "activation_energy_eV": {"r²SCAN": 1.75, "PBEsol": 1.88, "RPBE": 1.52}}, "along [-101]": {"carried_in_r²SCAN_by": "Ge in place of Cu, with one Cu vacancy", "activation_energy_eV": {"r²SCAN": 1.23, "PBEsol": 1.36, "RPBE": 0.83}}, "along [1-21]": {"carried_in_r²SCAN_by": "Ge in place of Cu, with one Cu vacancy", "activation_energy_eV": {"r²SCAN": 1.23, "PBEsol": 1.36, "RPBE": 0.83}}, "segregation_energy_eV_negative_if_bound": {"r²SCAN": -0.02, "PBEsol": -0.05, "RPBE": -0.05}, "easiest_top_over_the_lowest_state_in_the_perfect_crystal_eV": {"r²SCAN": 1.21, "PBEsol": 1.31, "RPBE": 0.78}, "easiest_direction_less_the_perfect_crystal_eV": {"r²SCAN": -0.52, "PBEsol": -0.52, "RPBE": -0.69}, "agreement": "The methods agree on the sign. In r²SCAN, PBEsol and RPBE the activation energy is lower along the interface. They span 0.17 eV, or 25% of the largest.", "with_the_segregation_energy_counted": {"about": "That difference plus the segregation energy is the change in the activation energy of the flux of Ge, while it's dilute and in equilibrium with the perfect crystal. A strongly bound one soon fills its sites, and then gains less.", "easiest_direction_less_the_perfect_crystal_eV": {"r²SCAN": -0.54, "PBEsol": -0.57, "RPBE": -0.74}, "agreement": "The methods agree on the sign. In r²SCAN, PBEsol and RPBE that flux has a lower activation energy along the interface. They span 0.20 eV, or 27% of the largest."}, "log10_rates": {"about": "The common logarithm of (kT/h) exp(−E/kT), per second, with that activation energy as E. The prefactor is assumed, and entropies and correlation are left out, so it may be off by a few powers of ten.", "at_100_C": {"easiest direction": {"r²SCAN": -3.7, "PBEsol": -5.5, "RPBE": 1.7, "spread": 7.2}, "perfect crystal": {"r²SCAN": -10.7, "PBEsol": -12.5, "RPBE": -7.6, "spread": 4.9}}, "at_400_C": {"easiest direction": {"r²SCAN": 3.9, "PBEsol": 3.0, "RPBE": 6.9, "spread": 3.9}, "perfect crystal": {"r²SCAN": 0.0, "PBEsol": -0.9, "RPBE": 1.8, "spread": 2.7}}}}, "structures": {"of": "Ge in place of Cu, with one Cu vacancy, at the interface, relaxed in r²SCAN", "cell_A": [[7.5849, 4.3791, 0.0], [-7.5849, 4.3791, 0.0], [0.0, 0.0, 23.9352]], "interface_at_z_A": 11.97, "symbols": "Ta Ta Ta N N N Ta Ta Ta N N N Ta Ta Ta N N N Cu Cu Cu Cu Cu Cu Cu Cu Cu Cu Cu Cu N N N Ta Ta Ta N N N Ta Ta Ta N N N N N N Ta Ta Ta N N N Ta Ta Ta N N N N N N Ta Ta Ta N N N Ta Ta Ta N N N Cu Cu Cu Cu Cu Cu Cu Cu Cu Cu Cu Cu Cu Cu Cu Cu Cu Cu Cu Cu Cu Cu Cu Cu Cu Cu Cu Cu Cu Cu Cu Cu Cu Cu Cu Cu Cu Cu Cu Cu Cu Cu Cu Cu Cu Cu Cu Cu Cu Cu Cu Cu Cu Cu Cu Cu Cu Cu Cu Cu Cu Cu Cu Cu Cu Cu Cu Cu Cu Cu Ge", "lowest_form_A": [[-1.68, 2.92, 19.83], [3.37, 0.01, 19.83], [0.84, 1.46, 19.83], [1.68, 2.92, 20.98], [1.68, 0.0, 21.09], [-0.84, 1.46, 21.1], [-4.21, 7.3, 19.83], [0.84, 4.39, 19.83], [-1.69, 5.84, 19.83], [-0.84, 7.3, 20.98], [-0.84, 4.38, 21.09], [-3.37, 5.84, 21.1], [0.85, 7.3, 19.83], [5.9, 4.39, 19.83], [3.37, 5.84, 19.83], [4.21, 7.3, 20.98], [4.21, 4.38, 21.09], [1.68, 5.84, 21.1], [1.68, 2.92, 22.86], [2.97, 0.68, 22.65], [0.45, 0.78, 22.65], [-0.9, 2.92, 22.65], [-0.84, 7.3, 22.86], [0.45, 5.06, 22.65], [-2.08, 5.16, 22.65], [-3.43, 7.3, 22.65], [4.21, 7.3, 22.86], [5.5, 5.06, 22.65], [2.98, 5.16, 22.65], [1.63, 7.3, 22.65], [1.68, 2.91, 12.84], [1.72, 0.0, 12.76], [-0.86, 1.49, 12.76], [-1.68, 2.93, 14.01], [3.37, 0.01, 14.01], [0.83, 1.44, 14.0], [1.68, 2.92, 15.5], [1.68, 0.0, 15.5], [-0.84, 1.46, 15.5], [3.37, 2.92, 16.92], [3.37, 0.0, 16.92], [0.84, 1.46, 16.92], [1.68, 2.92, 18.34], [1.68, 0.0, 18.34], [-0.84, 1.46, 18.34], [-0.84, 7.3, 12.86], [-0.85, 4.39, 12.76], [-3.37, 5.84, 12.76], [-4.2, 7.31, 14.03], [0.84, 4.39, 14.03], [-1.68, 5.85, 14.02], [-0.84, 7.3, 15.51], [-0.84, 4.39, 15.5], [-3.37, 5.85, 15.5], [0.84, 7.3, 16.92], [0.84, 4.38, 16.92], [-1.68, 5.84, 16.92], [-0.84, 7.3, 18.34], [-0.84, 4.38, 18.34], [-3.37, 5.84, 18.34], [4.21, 7.31, 12.87], [4.21, 4.38, 12.75], [1.68, 5.84, 12.76], [0.84, 7.31, 14.0], [5.9, 4.39, 14.0], [3.36, 5.83, 14.01], [4.21, 7.3, 15.51], [4.21, 4.38, 15.5], [1.68, 5.84, 15.5], [5.9, 7.3, 16.92], [5.9, 4.38, 16.92], [3.37, 5.84, 16.92], [4.21, 7.3, 18.34], [4.21, 4.38, 18.34], [1.68, 5.84, 18.34], [2.95, 2.16, 0.84], [4.23, 0.01, 0.84], [1.68, -0.0, 0.78], [0.4, 2.19, 0.84], [-0.85, 1.45, 2.91], [-2.1, 3.64, 2.89], [0.42, 3.65, 2.89], [1.68, 1.45, 2.89], [0.42, 0.72, 4.96], [-0.84, 2.91, 4.96], [1.68, 2.91, 4.96], [2.94, 0.72, 4.96], [1.68, -0.02, 7.01], [0.42, 2.17, 7.04], [2.95, 2.18, 7.04], [4.2, -0.01, 7.03], [0.36, 3.63, 9.09], [1.69, 1.38, 9.08], [-0.85, 1.42, 9.13], [-2.11, 3.65, 9.08], [2.91, 0.66, 11.2], [-0.89, 2.84, 11.21], [0.42, 6.54, 0.84], [1.7, 4.39, 0.84], [-0.85, 4.38, 0.78], [-2.13, 6.57, 0.84], [-3.38, 5.83, 2.91], [-4.63, 8.02, 2.89], [-2.12, 8.03, 2.89], [-0.85, 5.82, 2.89], [-2.11, 5.1, 4.96], [-3.38, 7.29, 4.96], [-0.85, 7.29, 4.96], [0.42, 5.1, 4.96], [-0.85, 4.37, 7.01], [-2.12, 6.55, 7.02], [0.42, 6.55, 7.02], [1.68, 4.37, 7.05], [-2.12, 8.01, 9.08], [-0.84, 5.82, 9.07], [-3.37, 5.81, 9.14], [-4.62, 8.06, 9.09], [-0.84, 7.28, 10.99], [0.45, 5.07, 11.19], [-2.09, 5.12, 11.21], [-3.42, 7.28, 11.19], [5.48, 6.54, 0.84], [6.75, 4.39, 0.84], [4.21, 4.38, 0.78], [2.93, 6.57, 0.84], [1.68, 5.83, 2.91], [0.42, 8.02, 2.89], [2.94, 8.03, 2.89], [4.21, 5.82, 2.89], [2.94, 5.1, 4.96], [1.68, 7.29, 4.96], [4.21, 7.29, 4.96], [5.47, 5.1, 4.96], [4.21, 4.37, 7.01], [2.95, 6.54, 7.03], [5.48, 6.56, 7.02], [6.74, 4.37, 7.03], [2.92, 8.0, 9.08], [4.24, 5.81, 9.08], [1.68, 5.85, 9.14], [0.41, 8.02, 9.06], [4.21, 7.29, 11.0], [5.57, 5.05, 11.22], [2.98, 5.16, 11.2], [1.59, 7.36, 11.21], [1.64, 2.83, 10.98]], "top_of_the_easiest_route_A": [[-1.68, 2.92, 19.83], [3.37, 0.01, 19.83], [0.84, 1.46, 19.83], [1.68, 2.92, 20.98], [1.68, 0.0, 21.09], [-0.84, 1.46, 21.1], [-4.21, 7.3, 19.83], [0.84, 4.39, 19.83], [-1.69, 5.84, 19.83], [-0.84, 7.3, 20.98], [-0.84, 4.38, 21.09], [-3.37, 5.84, 21.1], [0.85, 7.3, 19.83], [5.9, 4.39, 19.83], [3.37, 5.84, 19.83], [4.21, 7.3, 20.98], [4.21, 4.38, 21.09], [1.68, 5.84, 21.1], [1.68, 2.92, 22.86], [2.97, 0.68, 22.65], [0.45, 0.78, 22.65], [-0.9, 2.92, 22.65], [-0.84, 7.3, 22.86], [0.45, 5.06, 22.65], [-2.08, 5.16, 22.65], [-3.43, 7.3, 22.65], [4.21, 7.3, 22.86], [5.5, 5.06, 22.65], [2.98, 5.16, 22.65], [1.63, 7.3, 22.65], [1.69, 2.91, 12.87], [1.72, 0.03, 12.72], [-0.84, 1.42, 12.77], [-1.67, 2.92, 13.98], [3.38, -0.01, 14.06], [0.83, 1.47, 14.01], [1.68, 2.92, 15.51], [1.68, 0.0, 15.51], [-0.84, 1.46, 15.5], [3.37, 2.92, 16.93], [3.37, 0.0, 16.93], [0.84, 1.46, 16.92], [1.68, 2.92, 18.34], [1.68, 0.0, 18.34], [-0.84, 1.46, 18.34], [-0.85, 7.28, 12.86], [-0.83, 4.4, 12.8], [-3.42, 5.84, 12.76], [-4.22, 7.31, 14.03], [0.84, 4.38, 14.02], [-1.69, 5.84, 14.0], [-0.84, 7.3, 15.51], [-0.84, 4.38, 15.5], [-3.37, 5.84, 15.51], [0.84, 7.3, 16.92], [0.84, 4.38, 16.92], [-1.69, 5.84, 16.92], [-0.84, 7.3, 18.34], [-0.84, 4.38, 18.34], [-3.37, 5.84, 18.35], [4.21, 7.31, 12.85], [4.22, 4.38, 12.77], [1.7, 5.84, 12.78], [0.85, 7.31, 14.01], [5.9, 4.38, 14.01], [3.37, 5.84, 14.02], [4.22, 7.3, 15.51], [4.21, 4.39, 15.51], [1.68, 5.85, 15.51], [5.9, 7.3, 16.92], [5.9, 4.38, 16.92], [3.37, 5.84, 16.93], [4.22, 7.3, 18.34], [4.21, 4.38, 18.34], [1.68, 5.84, 18.34], [2.95, 2.17, 0.84], [4.23, 0.01, 0.84], [1.68, -0.0, 0.77], [0.4, 2.19, 0.84], [-0.84, 1.45, 2.9], [-2.1, 3.64, 2.87], [0.42, 3.65, 2.88], [1.68, 1.45, 2.88], [0.42, 0.72, 4.96], [-0.84, 2.91, 4.93], [1.69, 2.91, 4.95], [2.94, 0.73, 4.93], [1.68, -0.0, 7.0], [0.41, 2.19, 7.02], [2.96, 2.17, 7.02], [4.19, 0.01, 6.96], [0.39, 3.64, 9.11], [1.69, 1.45, 9.06], [-0.84, 1.48, 9.13], [-2.14, 3.6, 8.89], [1.75, 2.9, 11.0], [0.41, 0.86, 11.2], [-1.35, 4.11, 11.0], [0.42, 6.54, 0.84], [1.7, 4.39, 0.84], [-0.84, 4.38, 0.77], [-2.13, 6.57, 0.84], [-3.37, 5.83, 2.9], [-4.63, 8.02, 2.88], [-2.11, 8.02, 2.88], [-0.84, 5.83, 2.88], [-2.11, 5.1, 4.94], [-3.37, 7.28, 4.95], [-0.84, 7.29, 4.95], [0.43, 5.11, 4.95], [-0.83, 4.37, 6.98], [-2.09, 6.55, 7.03], [0.44, 6.56, 7.03], [1.69, 4.37, 7.03], [-2.1, 8.02, 9.08], [-0.81, 5.77, 9.09], [-3.31, 5.83, 9.12], [-4.61, 8.04, 9.06], [-0.84, 7.21, 11.0], [0.68, 5.11, 11.23], [-3.32, 7.34, 11.19], [5.48, 6.54, 0.84], [6.76, 4.39, 0.84], [4.21, 4.38, 0.77], [2.92, 6.57, 0.84], [1.68, 5.84, 2.9], [0.43, 8.02, 2.88], [2.94, 8.03, 2.87], [4.21, 5.82, 2.87], [2.95, 5.1, 4.95], [1.69, 7.3, 4.95], [4.21, 7.29, 4.92], [5.48, 5.09, 4.92], [4.22, 4.36, 6.99], [2.96, 6.55, 7.01], [5.48, 6.53, 6.95], [6.74, 4.37, 7.02], [2.93, 8.02, 9.03], [4.26, 5.79, 9.04], [1.72, 5.84, 9.12], [0.41, 8.05, 9.08], [4.2, 7.29, 10.95], [5.58, 5.14, 11.21], [3.09, 5.14, 11.19], [1.62, 7.34, 11.17], [3.16, 0.69, 11.24]]}, "run_times": ["search for forms and paths on the learned potential PET-MAD, 12 runs (107 to 147 atoms): 2 to 4,764 s each on 8 vCPUs (AMD EPYC, Intel Xeon).", "search for forms and paths on the learned potential PET-MAD, 2 runs (146 to 148 atoms): 871 to 8,558 s each on 16 vCPUs (AMD EPYC).", "force constants on the learned potential PET-MAD, from which DFT's optimiser starts, 8 runs (146 to 147 atoms): 46 to 317 s each on 8 vCPUs (AMD EPYC, Intel Xeon).", "r²SCAN relaxations of forms, paths and saddles in the DFT code, 9 runs (146 to 147 atoms): 16 to 166 s each on one H100.", "r²SCAN single point, with a search for lower electronic states, in the DFT code, 16 runs (107 to 147 atoms): 37 to 79 s each on one H100.", "PBEsol stresses of the perfect crystal, for its lattice, in the DFT code (1 atoms): 4 s on 16 vCPUs (AMD EPYC).", "PBEsol single point, with a search for lower electronic states, in the DFT code, 9 runs (107 to 147 atoms): 22 to 40 s each on one H100.", "RPBE stresses of the perfect crystal, for its lattice, in the DFT code (1 atoms): 5 s on 16 vCPUs (AMD EPYC).", "RPBE single point, with a search for lower electronic states, in the DFT code, 9 runs (107 to 147 atoms): 24 to 40 s each on one H100.", "r²SCAN single point, with a search for lower electronic states, in the DFT code (147 atoms): 881 s on 16 vCPUs (AMD EPYC).", "PBEsol single point, with a search for lower electronic states, in the DFT code (147 atoms): 477 s on 16 vCPUs (AMD EPYC).", "RPBE single point, with a search for lower electronic states, in the DFT code (147 atoms): 590 s on 16 vCPUs (AMD EPYC).", "r²SCAN relaxations of forms, paths and saddles in the DFT code, 4 runs (107 to 108 atoms): 306 to 628 s each on 8 vCPUs (AMD EPYC 9755)."]}